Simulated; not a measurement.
{"formula": "Hf3TaMn8", "space_group": "P1", "property": "altermagnetism and spin splitting", "method": {"name": "r²SCAN", "program": "dft", "known_error": "Its classing of a given order agreed with a second analysis for all 137 antiferromagnets in our tests, so it is as sure as the calculated order and structure."}, "notes": ["The values leave out spin–orbit coupling.", "The remaining notes are on the crystal's structure and ground state.", "r²SCAN can give a metal moments that are too large, or that the real one lacks, and can choose the wrong order.", "r²SCAN's large moments on Mn made several metals' volumes over 5% too large in our tests."], "values": {"is_altermagnet": false, "largest_spin_moment_within_a_sphere_μB": 3.07}, "structure": {"cell": {"a": 5.08, "b": 5.088, "c": 8.75, "alpha": 74.18, "beta": 73.13, "gamma": 60.17}, "sites": [["Hf", "1a", 0, 0, 0], ["Hf", "1a", 0.132, 0.1095, 0.6226], ["Hf", "1a", 0.5319, 0.5015, 0.4935], ["Ta", "1a", 0.6709, 0.6075, 0.1222], ["Mn", "1a", 0.0717, 0.5488, 0.8117], ["Mn", "1a", 0.0924, 0.5565, 0.3074], ["Mn", "1a", 0.1023, 0.044, 0.3049], ["Mn", "1a", 0.3311, 0.3087, 0.0606], ["Mn", "1a", 0.564, 0.5659, 0.8137], ["Mn", "1a", 0.5664, 0.0542, 0.8133], ["Mn", "1a", 0.589, 0.0682, 0.3082], ["Mn", "1a", 0.8318, 0.8051, 0.5595]], "relaxed_in": "r²SCAN", "starting_structure": "a guess, made by putting other elements into a structure that a learned potential had relaxed, and scaling its cell"}, "ground_state": {"method": "r²SCAN", "program": "dft", "energy_above_hull_meV_per_atom": 27, "magnetic_order": "antiferromagnetic"}, "notes_on_the_results": {"notes": ["In the calculated order, spins are opposed in all of the Mn2–Mn4 pairs at 2.48 Å and in all of the Mn5–Mn6 pairs at 2.49 Å. An element's sites are numbered as they come in the structure. The real crystal's pattern can be another.", "It isn't an altermagnet, since a translation takes one spin's atoms to the other's, which makes the two spins' bands the same at every k-point. None of the orders that were searched is one.", "The remaining notes are on the crystal's structure and ground state.", "The crystal's relaxation began in space group R3m with 12 atoms in the primitive cell, and didn't keep that symmetry."]}}